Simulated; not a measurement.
{"material": "amorphous Ge₄₀Si₁₇Se₂₈.₈S₁₄.₂", "family": "chalcogenide glasses", "design": {"Ge": 40, "As": 0, "Sb": 0, "Si": 17, "Ga": 0, "chalcogens": {"Se": 67, "S": 33}}, "nominal_atomic_percent": {"Ge": 40, "Si": 17, "Se": 28.81, "S": 14.19}, "method": "One small cell of this glass, which a learned potential quenched from the melt. r²SCAN-D3 in the DFT code relaxed the atoms without spin, in a cell whose volume the potential had set, and HSE06 was run on the result. A gap lies between a cell's highest filled and lowest empty levels at Γ. The gap without tail states leaves about four orbitals per hundred atoms out of each band. The formation energy is from the elements' crystals, with no correction. The quench is many orders of magnitude faster than any real melt's, and the glass has no hydrogen or pores, so a deposited film may be denser or lighter. This composition may crystallise or unmix when it is really melted. In tests r²SCAN-D3 lowered the potential's resting cells by 20 to 75 meV/atom, so the potential's structures are approximate.", "check_against_measurements": "None of these values has been checked against measurements.", "atoms_in_the_cell": {"Ge": 32, "S": 12, "Se": 23, "Si": 13}, "shows_crystalline_order": false, "formation_energy_ev_per_atom": -0.129, "r2scan_gap_ev": 0.486, "r2scan_gap_without_tail_states_ev": 1.21, "hse06_gap_ev": 0.68, "hse06_gap_without_tail_states_ev": 1.536, "relaxation": {"converged": true, "steps": 13, "energy_change_ev": -2.016, "largest_force_left_ev_per_angstrom": 0.054}, "structure_from_the_learned_potential": {"cubic_cell_side_angstrom": 12.891, "positions_angstrom": {"Ge": [[5.835, 0.622, 2.725], [1.273, 7.673, 2.017], [5.871, 2.818, 9.497], [12.075, 4.933, 3.588], [5.778, 4.335, 7.504], [6.901, 3.557, 5.348], [4.035, 7.155, 5.008], [3.676, 5.408, 6.782], [10.75, 4.049, 11.126], [0.975, 5.158, 1.902], [4.307, 9.6, 2.485], [4.287, 2.269, 1.571], [5.911, 12.225, 10.431], [2.591, 3.658, 5.446], [8.408, 2.055, 9.711], [5.641, 9.121, 4.572], [6.417, 3.196, 0.748], [7.999, 9.179, 3.63], [0.228, 3.064, 6.223], [12.776, 6.58, 5.425], [0.36, 4.279, 12.533], [9.092, 11.411, 2.998], [4.128, 0.98, 9.469], [5.661, 4.296, 11.502], [6.593, 8.703, 11.345], [11.577, 10.657, 2.037], [2.96, 3.988, 2.953], [7.134, 1.111, 4.815], [9.542, 0.702, 4.292], [6.534, 4.46, 2.947], [4.216, 11.877, 3.468], [6.053, 9.993, 0.673]], "S": [[0.656, 5.14, 9.037], [0.417, 2.142, 0.568], [9.523, 0.115, 9.034], [11.415, 11.546, 11.52], [8.376, 5.809, 2.624], [2.943, 8.329, 11.876], [2.184, 12.885, 3.647], [3.766, 1.8, 6.099], [1.707, 11.046, 10.161], [3.139, 1.56, 11.504], [1.754, 7.588, 4.369], [12.557, 2.753, 4.042]], "Se": [[9.401, 2.335, 2.426], [9.37, 8.382, 5.412], [7.42, 12.104, 1.291], [9.629, 1.893, 11.997], [9.872, 3.741, 8.864], [6.63, 12.399, 6.609], [6.766, 6.406, 8.372], [1.296, 8.335, 8.125], [12.217, 10.554, 4.453], [12.207, 7.7, 11.38], [0.29, 0.626, 6.598], [11.521, 8.009, 2.114], [4.432, 11.602, 12.488], [3.263, 4.841, 11.879], [2.981, 11.189, 6.799], [5.208, 9.923, 9.477], [8.822, 9.38, 10.819], [12.782, 1.654, 9.877], [9.098, 5.783, 11.833], [4.565, 5.934, 2.876], [10.501, 7.18, 8.353], [1.087, 10.895, 1.012], [9.213, 4.196, 5.71]], "Si": [[2.401, 6.364, 8.581], [0.625, 11.767, 11.893], [3.469, 10.159, 10.962], [3.62, 6.713, 10.614], [10.044, 7.457, 10.616], [4.96, 11.181, 5.635], [12.595, 7.069, 9.217], [11.449, 8.409, 4.419], [1.095, 1.143, 11.746], [10.895, 0.507, 10.577], [5.982, 6.488, 10.536], [2.322, 0.253, 5.745], [9.709, 4.369, 3.484]]}}, "structure_relaxed_by_dft": {"cubic_cell_side_angstrom": 12.891, "positions_angstrom": {"Ge": [[5.835, 0.497, 2.497], [1.363, 7.731, 2.166], [6.008, 2.79, 9.605], [11.972, 4.871, 3.704], [5.804, 4.37, 7.575], [6.793, 3.478, 5.376], [3.927, 6.982, 4.988], [3.614, 5.246, 6.741], [10.812, 4.22, 11.286], [0.698, 5.267, 1.859], [4.135, 9.332, 2.392], [4.054, 2.184, 1.345], [5.934, 12.3, 10.675], [2.373, 3.493, 5.482], [8.572, 2.327, 9.557], [5.564, 8.808, 4.425], [6.3, 3.13, 0.918], [8.02, 8.596, 3.389], [12.887, 2.845, 6.342], [12.657, 6.471, 5.646], [0.42, 4.268, 12.421], [9.123, 11.357, 2.978], [4.055, 1.002, 9.752], [6.03, 4.407, 11.514], [6.655, 8.723, 11.386], [11.504, 10.541, 2.19], [2.586, 3.892, 2.916], [7.239, 1.121, 4.577], [9.669, 1.031, 3.815], [6.356, 4.482, 3.058], [4.271, 11.664, 3.327], [5.951, 9.896, 0.744]], "S": [[0.705, 5.289, 9.135], [0.109, 2.205, 0.672], [9.602, 0.385, 8.84], [11.39, 11.706, 11.315], [8.089, 5.959, 2.631], [3.035, 8.201, 11.852], [2.32, 12.753, 3.624], [3.765, 1.799, 6.135], [1.737, 11.112, 10.234], [3.142, 1.623, 11.975], [1.664, 7.617, 4.575], [12.181, 2.62, 4.151]], "Se": [[9.194, 2.735, 2.112], [9.304, 8.16, 5.349], [7.492, 11.984, 1.132], [9.601, 2.007, 11.81], [10.139, 4.01, 8.936], [6.981, 12.171, 6.14], [6.957, 6.46, 8.233], [1.486, 8.42, 8.171], [12.151, 10.482, 4.531], [12.331, 7.879, 11.459], [0.394, 0.401, 6.606], [11.547, 8.017, 2.124], [4.374, 11.497, 12.594], [3.583, 4.8, 11.782], [3.306, 11.212, 6.842], [5.264, 9.994, 9.589], [8.878, 9.521, 11.011], [0.067, 1.834, 9.951], [9.146, 5.958, 11.925], [4.271, 5.794, 2.817], [10.636, 7.376, 8.484], [0.828, 10.907, 1.075], [9.04, 4.213, 5.673]], "Si": [[2.466, 6.374, 8.553], [0.555, 11.844, 11.939], [3.433, 10.11, 11.009], [3.806, 6.658, 10.501], [10.141, 7.625, 10.736], [5.109, 11.003, 5.451], [12.745, 7.255, 9.277], [11.435, 8.28, 4.49], [1.024, 1.202, 11.969], [11.006, 0.705, 10.404], [6.151, 6.548, 10.364], [2.437, 0.155, 5.74], [9.556, 4.578, 3.475]]}}, "run_times": ["a learned potential's quench at 0.5 K/ps in LAMMPS, 4 melts to a run, 4 runs (398 to 402 atoms): 7,090 to 9,307 s each on 4 vCPUs (AMD EPYC).", "a learned potential's quench of 6 small cells in LAMMPS (80 atoms): 375 s on 4 vCPUs (AMD EPYC).", "r²SCAN-D3 relaxation, 6 runs (79 to 81 atoms): 85 to 212 s each on 16 vCPUs (AMD EPYC, Intel Xeon).", "r²SCAN-D3 single point, 6 runs (79 to 81 atoms): 8 to 17 s each on 16 vCPUs (AMD EPYC, Intel Xeon).", "HSE06 single point, 6 runs (79 to 81 atoms): 27 to 54 s each on 16 vCPUs (AMD EPYC, Intel Xeon)."]}